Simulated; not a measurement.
{"formula": "RbAuP", "space_group": "Cmce", "property": "orbital make-up of the electronic states", "method": {"name": "r²SCAN+rVV10, with Löwdin's projections of the states", "program": "our DFT code", "known_error": "In our tests on 61 crystals, our DFT code and VASP agreed within 0.05 eV on a centre and 1 point on a share nine times in ten, but another choice of orbitals often changes a share by 10 to 60% of itself, and typically moves a centre by 0.1 eV, or by 0.3 for an early metal's d and 0.7 for a metal's p."}, "notes": ["Our DFT code projects the states on free atoms' orbitals, made orthogonal by Löwdin's method, and our own script averages over energy, so counts and shares are approximate.", "A shell's centre is the mean energy of the middle 80% of its filled states, over all its element's atoms, and its marks are the means around their 10% and 90% points. Its count includes its share of the bonds, so a formally empty shell has one too.", "Energies are from the valence-band top, and states are counted down to −12 eV, or −17 for Rb 4p and P 3p. A shell may have gaps between its marks, so its centre is a mean and needn't be a level. Weight in a distant band can pull a mark far out, and the centre too.", "The shares of the highest filled and the lowest empty state are means over any states that are degenerate with them. Those within 0.3 eV can differ, since a flatter band nearby can outweigh that state.", "These states are calculated without spin–orbit coupling, which would split Au 5d and Rb 4p."], "caution": "Some of these results are doubtful; see the notes after them.", "structure": {"cell": {"a": 6.628, "b": 12.233, "c": 8.166}, "sites": [["Rb", "8f", 0, 0.147, 0.1212], ["Au", "8e", 0.25, 0.4084, 0.25], ["P", "8f", 0, 0.088, 0.5414]], "relaxed_in": "r²SCAN+rVV10", "starting_structure": "a guess, made by putting other elements into another crystal's structure, and relaxing or resizing it with learned potentials"}, "values": {"filled_shells": {"Rb 4p": {"electrons_per_atom": 6.0, "centre_eV": -11.94, "lower_mark_eV": -12.2, "upper_mark_eV": -11.7}, "Au 5d": {"electrons_per_atom": 9.7, "centre_eV": -4.24, "lower_mark_eV": -5.6, "upper_mark_eV": -3.2}, "P 3p": {"electrons_per_atom": 4.0, "centre_eV": -3.07, "lower_mark_eV": -7.0, "upper_mark_eV": -0.6}}, "shares_within_0.3_eV_of_the_valence_band_top_percent": {"P 3p": 81, "Au 5d": 9, "the rest": 10}, "shares_within_0.3_eV_of_the_conduction_band_bottom_percent": {"P 3p": 14, "Au 5d": 4, "the rest": 82}, "shares_of_the_highest_filled_state_percent": {"P 3p": 84, "Au 5d": 8, "the rest": 8}, "shares_of_the_lowest_empty_state_percent": {"P 3p": 10, "Au 5d": 5, "the rest": 85}}, "ground_state": {"method": "r²SCAN+rVV10", "program": "our DFT code", "energy_above_hull_meV_per_atom": 0, "magnetic_order": "none"}, "notes_on_the_results": {"notes": ["The highest energy at which Rb 4p holds most of the states is −11.49 eV, and the next band begins 1.05 eV above that.", "The rest of the states lies in shells that aren't named, such as most elements' outer s, or in no orbital, as between the atoms. At the conduction-band bottom it is so large that the named shells are a poor description. Most metals' empty p shells aren't projected on, so their neighbours' counts and shares take in part of that weight.", "The remaining notes are on the crystal's structure and ground state.", "At its size, the gap in r²SCAN+rVV10 is typically 20 to 40% too narrow, by our tests, and can be under half the real one."]}, "run_times": {"this_property": ["Our DFT code, r²SCAN+rVV10 single point with density of states (12 atoms, 100 k-points, 700-point k-mesh for the density of states): 18 s on 16 vCPUs (AMD EPYC)."]}}